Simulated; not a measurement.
{"subject": "Segregation of Pd to the Σ3 (112)[1-10] symmetric tilt boundary of Rh (fcc)", "series": ["Guests at the Σ3 (112)[1-10] symmetric tilt boundary of Rh (fcc), in which the guest changes", "Pd at the grain boundaries of Rh (fcc), in which the boundary changes", "Pd at the Σ3 (112)[1-10] symmetric tilt boundary of fcc metals, in which the host changes"], "method": "Plane-wave PAW r²SCAN, at a cutoff of 450 eV, with no spin–orbit coupling, zero-point energy or entropy. The periodic cell has 128 sites and one guest for every 0.71 nm² of the boundary, 8.5 Å from its images. Its size is fixed, and its second boundary, whose atoms are held, is 12.6 Å away. The learned potential PET-MAD proposed forms at the boundary from 20 starts. r²SCAN relaxed 5 of those forms, mostly the likeliest to be lowest. The perfect crystal, in a cell of 108 sites, was searched likewise. The starts had the guest both on sites and in holes, and an atom that it replaces goes to the perfect crystal. A guest beside a vacancy wasn't tried, and a large one may lie lower there. Relaxations ran to 0.015 eV/Å, looser than the program's default, on 5 k-points with a Gaussian smearing of 0.25 eV. Each energy is a single point on 33 k-points, at a smearing of 0.15 eV, with a search for lower electronic states, extrapolated to no smearing. In those the program solves a few k-points and interpolates to the rest, which isn't its default, and the search's trials take a coarser mesh. The other cells' meshes are about as dense. The other methods are such single points on r²SCAN's lowest structures, scaled to their own volume of Rh: PBEsol (360 eV, lengths × 0.9943) and RPBE (360 eV, lengths × 1.0142). Neighbours are an element's atoms up to 1.25 times as far as its nearest. A segregation energy is a form's energy less that of the guest's lowest form in the perfect crystal, so a negative one means that the boundary binds it. Whether the guest would dissolve or precipitate isn't tested.", "known_errors": "In our tests on 14 cases in metals, twice the area moved the lowest segregation energy by 0.04 eV on average (6% of the mean size, and at most 0.20 eV), and the change in the work of separation by 0.05 eV on average (5% of the mean size, and at most 0.39 eV). Harder searches on other potentials found a form over 0.05 eV lower, in the bulk or at the boundary, in none of 40 random cases, and on the faces in 1 of 40.", "lab_check": "This sort missed its lab check, of segregation energies in metals. Differences between guests' enthalpies in one metal were off by 0.43 eV, or 139% of their measured size. The median of three of our higher-energy boundaries stood for a polycrystal. Ours is the lowest site's energy at 0 K, while a measurement is made hot, and averages over many sites.", "clean_boundary": {"method": "r²SCAN", "crystal": "fcc", "sigma": 3, "disorientation_deg": 60.0, "energy_J_m2": 0.969, "excess_volume_A": 0.21, "work_of_separation_J_m2": 4.25, "roomiest_hole_radius_A": 2.03, "roomiest_hole_radius_in_the_bulk_A": 1.9, "repeat_in_coincidence_cells": 1, "found_by": "A search of 2,551 trials on interatomic potentials, ranked by the learned PET-MAD, varied the grains' slide, the boundary's number of atoms and its repeat, at the crystal's composition. r²SCAN relaxed the lowest candidates, and this is the lowest of those that ended soundly, or the simplest that ties with it."}, "in_the_perfect_crystal": [{"form": "in place of Rh", "r²SCAN": {"site_without_the_guest": {"neighbours": "12 Rh at a mean 2.69 Å", "Voronoi_volume_A3": 13.7}, "guest_to_neighbours_A": {"Rh": [2.71, 2.71, 2.71, 2.71, 2.71, 2.71, 2.71, 2.71, 2.71, 2.71, 2.71, 2.71]}, "guest_Voronoi_volume_A3": 14.0, "largest_move_of_the_host_A": 0.02, "guest_Bader_charge_e": -0.09}}], "at_the_boundary": [{"form": "in place of Rh, 2.0 Å from the plane (the roomiest site)", "such_places_per_nm2": 11.31, "r²SCAN": {"site_without_the_guest": {"neighbours": "11 Rh at a mean 2.70 Å", "Voronoi_volume_A3": 14.8}, "guest_to_neighbours_A": {"Rh": [2.67, 2.69, 2.69, 2.71, 2.71, 2.72, 2.72, 2.72, 2.78, 2.78, 2.8]}, "guest_Voronoi_volume_A3": 15.2, "largest_move_of_the_host_A": 0.06, "guest_Bader_charge_e": -0.07, "segregation_energy_eV": -0.19}}, {"form": "in place of Rh, 0.5 Å from the plane", "such_places_per_nm2": 11.31, "r²SCAN": {"site_without_the_guest": {"neighbours": "10 Rh at a mean 2.65 Å", "Voronoi_volume_A3": 14.6}, "guest_to_neighbours_A": {"Rh": [2.6, 2.6, 2.67, 2.68, 2.69, 2.69, 2.7, 2.71, 2.71, 2.73]}, "guest_Voronoi_volume_A3": 15.0, "largest_move_of_the_host_A": 0.04, "guest_Bader_charge_e": -0.09, "segregation_energy_eV": -0.11}}, {"form": "in place of Rh, 3.6 Å from the plane", "such_places_per_nm2": 11.31, "r²SCAN": {"site_without_the_guest": {"neighbours": "12 Rh at a mean 2.69 Å", "Voronoi_volume_A3": 13.7}, "guest_to_neighbours_A": {"Rh": [2.68, 2.68, 2.68, 2.68, 2.69, 2.69, 2.69, 2.72, 2.72, 2.73, 2.73, 2.79]}, "guest_Voronoi_volume_A3": 14.0, "largest_move_of_the_host_A": 0.03, "guest_Bader_charge_e": -0.09, "segregation_energy_eV": -0.05}}, {"form": "in place of Rh, 1.4 Å from the plane", "such_places_per_nm2": 11.31, "r²SCAN": {"site_without_the_guest": {"neighbours": "11 Rh at a mean 2.65 Å", "Voronoi_volume_A3": 13.8}, "guest_to_neighbours_A": {"Rh": [2.61, 2.61, 2.66, 2.66, 2.68, 2.68, 2.68, 2.68, 2.69, 2.71, 2.71]}, "guest_Voronoi_volume_A3": 14.2, "largest_move_of_the_host_A": 0.04, "guest_Bader_charge_e": -0.11, "segregation_energy_eV": -0.01}}, {"form": "in place of Rh, 2.8 Å from the plane (the tightest site)", "such_places_per_nm2": 11.31, "r²SCAN": {"site_without_the_guest": {"neighbours": "12 Rh at a mean 2.68 Å", "Voronoi_volume_A3": 13.6}, "guest_to_neighbours_A": {"Rh": [2.66, 2.67, 2.67, 2.68, 2.7, 2.7, 2.71, 2.71, 2.71, 2.71, 2.73, 2.73]}, "guest_Voronoi_volume_A3": 13.9, "largest_move_of_the_host_A": 0.03, "guest_Bader_charge_e": -0.09, "segregation_energy_eV": 0.02}}], "lowest_form": {"segregation_energy_eV": {"r²SCAN": -0.19, "PBEsol": -0.18, "RPBE": -0.18}, "agreement": "The methods agree on the sign. In r²SCAN, PBEsol and RPBE the boundary binds the guest. They span 0.01 eV, or 5% of the largest."}, "cohesion": {"method": "The cell is parted at the weakest cut that was found for the clean boundary (others may be as weak) by 13 Å of vacuum, with a dipole correction, and relaxed. The change in the work of separation is the guest's energy on the faces less that in its lowest form at the boundary (Rice and Wang's measure), so a positive one strengthens it and a negative one embrittles it. This is ideal brittle parting, with no plasticity, and it matters only as far as the guest gathers there. r²SCAN relaxed 3 of the potential's forms on the faces.", "lab_check": "This sort passed its lab check, of the sign of a guest's effect on cohesion in metals. Most of those measurements are loose, and the size of the change is unchecked.", "with_the_guest_in_its_lowest_form_on_or_just_under_either_face": {"form": "in place of Rh, in the outermost plane of a face", "r²SCAN": {"site_without_the_guest": {"neighbours": "7 Rh at a mean 2.64 Å"}, "guest_to_neighbours_A": {"Rh": [2.69, 2.69, 2.7, 2.71, 2.71, 2.73, 2.73]}, "largest_move_of_the_host_A": 0.04, "guest_Bader_charge_e": -0.13, "change_in_work_function_eV": -0.01, "segregation_energy_eV": -0.69}, "change_in_work_of_separation_eV_per_guest": {"r²SCAN": -0.5, "PBEsol": -0.51, "RPBE": -0.5}, "at_this_coverage": {"r²SCAN": {"J_m2": -0.11, "percent_of_the_clean_work": -2.7}}, "agreement": "The methods agree on the sign. In r²SCAN, PBEsol and RPBE it lowers the work of separation of the boundary. They span 0.01 eV, or 2% of the largest."}, "with_the_guest_left_where_that_cut_finds_it": {"form": "in place of Rh, 1.2 Å beneath the outermost plane of a face, though open to the vacuum", "r²SCAN": {"site_without_the_guest": {"neighbours": "10 Rh at a mean 2.69 Å"}, "guest_to_neighbours_A": {"Rh": [2.65, 2.66, 2.66, 2.71, 2.71, 2.76, 2.76, 2.79, 2.82, 2.82]}, "largest_move_of_the_host_A": 0.06, "guest_Bader_charge_e": -0.11, "change_in_work_function_eV": 0.0, "segregation_energy_eV": -0.33}, "change_in_work_of_separation_eV_per_guest": {"r²SCAN": -0.14, "PBEsol": -0.13, "RPBE": -0.13}, "at_this_coverage": {"r²SCAN": {"J_m2": -0.03, "percent_of_the_clean_work": -0.7}}, "agreement": "The methods agree on the sign. In r²SCAN, PBEsol and RPBE it lowers the work of this parting, which isn't the easiest. They span 0.01 eV, or 7% of the largest."}}, "structure": {"about": "The lowest form at the boundary, relaxed in r²SCAN, in Å, from the guest outwards. The boundary is normal to z.", "cell": [[5.375, 6.583, 0.0], [-5.375, 6.583, 0.0], [0.0, 0.0, 25.238]], "atoms": "Pd 0.00 0.00 0.00; Rh 0.00 2.26 1.41; Rh 1.35 -2.25 0.59; Rh -1.36 -2.25 0.59; Rh 2.71 0.00 -0.05; Rh -2.71 0.00 -0.05; Rh 0.00 -1.11 2.48; Rh -1.35 2.18 -0.90; Rh 1.35 2.18 -0.90; Rh -1.35 -0.02 -2.43; Rh 1.35 -0.02 -2.43; Rh 0.00 -2.21 -1.72; Rh 1.34 1.05 3.26; Rh -1.34 1.05 3.26; Rh 2.68 2.23 1.39; Rh -2.68 2.23 1.39; Rh 2.68 -1.08 2.46; Rh -2.69 -1.08 2.46; Rh 2.68 -2.21 -1.72; Rh -2.68 -2.21 -1.72; Rh 0.00 2.16 -3.22; Rh 0.00 -4.36 1.39; Rh 1.34 4.36 0.57; Rh -1.34 4.36 0.57; Rh -4.03 -0.02 -2.42; Rh 0.00 4.37 -1.72; Rh 4.03 -0.02 -2.42; Rh 1.34 -4.42 -0.89; Rh -1.34 -4.42 -0.89; Rh -2.69 2.16 -3.23; Rh 2.69 2.16 -3.23; Rh 0.00 -0.02 -4.74; Rh -1.34 -2.23 -4.03; Rh 1.34 -2.23 -4.03; Rh 1.34 -1.14 4.75; Rh -1.35 -1.14 4.75; Rh 0.00 3.27 3.91; Rh 0.00 -3.32 3.91; Rh 4.03 1.05 3.26; Rh -4.03 1.05 3.26; Rh -2.69 -0.02 -4.75; Rh 2.69 -0.02 -4.75; Rh 0.00 -4.41 -3.22; Rh 0.00 1.07 5.57; Rh 2.68 3.27 3.90; Rh -2.69 3.27 3.90; Rh 0.00 5.50 2.46; Rh -1.34 4.36 -4.03; Rh 1.35 4.36 -4.03; Rh -1.34 2.17 -5.55; Rh 1.34 2.17 -5.55; Rh 2.69 1.07 5.56; Rh -2.69 1.07 5.56; Rh 4.03 -1.14 4.74; Rh -4.03 -1.14 4.74; Rh 0.00 6.58 -0.05; Rh 0.00 -2.23 -6.36; Rh 0.00 -1.14 7.07; Rh -1.34 -0.04 -7.05; Rh 1.34 -0.04 -7.05; Rh 1.34 3.26 6.26; Rh -1.34 3.26 6.26; Rh -1.34 -4.42 -5.55; Rh 1.34 -4.42 -5.55; Rh 1.34 -3.33 6.26; Rh -1.35 -3.33 6.26; Rh -2.69 -2.23 -6.36; Rh 2.69 -2.23 -6.36; Rh 2.69 -1.14 7.08; Rh -2.69 -1.14 7.08; Rh 0.00 4.35 -6.36; Rh 0.00 -5.51 5.56; Rh -1.34 1.05 7.88; Rh 1.34 1.05 7.88; Rh 0.00 6.56 -4.74; Rh -4.03 -0.04 -7.05; Rh 4.03 -0.04 -7.05; Rh 0.00 2.16 -7.88; Rh -2.69 2.17 -7.88; Rh 2.69 2.17 -7.88; Rh -4.03 1.05 7.88; Rh 4.03 1.05 7.88; Rh 0.00 5.44 7.08; Rh 0.00 -4.42 -7.88; Rh -1.34 -2.25 -8.72; Rh 1.35 -2.25 -8.72; Rh 0.00 3.26 8.59; Rh 0.00 -3.33 8.59; Rh 0.00 -0.03 -9.35; Rh -1.34 -1.13 9.39; Rh 1.34 -1.13 9.39; Rh 2.69 3.26 8.59; Rh -2.69 3.26 8.59; Rh -2.69 -0.03 -9.35; Rh 2.69 -0.03 -9.35; Rh -1.34 4.33 -8.72; Rh 1.35 4.33 -8.72; Rh 0.00 1.06 10.21; Rh -4.03 -1.13 9.39; Rh 4.03 -1.13 9.39; Rh -1.34 2.10 -10.16; Rh 1.35 2.10 -10.16; Rh -2.69 1.06 10.21; Rh 2.69 1.06 10.21; Rh -1.34 -4.48 -10.16; Rh 1.35 -4.48 -10.16; Rh -1.34 -1.19 -11.23; Rh 1.35 -1.19 -11.23; Rh 0.00 6.56 -9.35; Rh -1.34 3.24 10.90; Rh 1.34 3.24 10.90; Rh -1.34 -3.34 10.90; Rh 1.34 -3.34 10.90; Rh 0.00 -5.53 10.21; Rh 0.00 -1.13 11.73; Rh -4.03 -1.19 -11.23; Rh 4.03 -1.19 -11.23; Rh -2.69 -1.13 11.73; Rh 2.69 -1.13 11.73; Rh 0.00 3.26 -12.04; Rh 0.00 -3.32 -12.04; Rh -1.34 1.04 12.57; Rh 1.35 1.04 12.57; Rh -2.69 3.26 -12.04; Rh 2.69 3.26 -12.04; Rh 0.00 5.45 11.73; Rh -4.03 1.04 12.57; Rh 4.03 1.04 12.57"}, "run_times": ["relaxations with the learned potential PET-MAD, which propose the guest's sites, 3 runs (108 to 128 atoms): 128 to 156 s each on 16 vCPUs (AMD EPYC, Intel Xeon).", "r²SCAN relaxation, 10 runs (108 to 128 atoms): 100 to 582 s each on 8 vCPUs (AMD EPYC, Intel Xeon).", "r²SCAN single point, with a search for lower electronic states, in the DFT code, 2 runs (108 to 128 atoms): 33 to 144 s each on one H200.", "r²SCAN single point, with a search for lower electronic states, in the DFT code, 7 runs (108 to 128 atoms): 297 to 1,113 s each on 16 vCPUs (AMD EPYC, Intel Xeon, Intel Xeon 6975P-C).", "PBEsol stresses of the perfect crystal, for its lattice, in the DFT code (1 atoms): 6 s on 16 vCPUs (AMD EPYC).", "PBEsol single point, with a search for lower electronic states, in the DFT code, 2 runs (108 atoms): 144 to 409 s each on 8 vCPUs (AMD EPYC, Intel Xeon).", "RPBE stresses of the perfect crystal, for its lattice, in the DFT code (1 atoms): 5 s on 16 vCPUs (AMD EPYC).", "RPBE single point, with a search for lower electronic states, in the DFT code, 2 runs (108 atoms): 247 to 490 s each on 8 vCPUs (AMD EPYC, AMD EPYC 9755).", "PBEsol single point, with a search for lower electronic states, in the DFT code, 2 runs (128 atoms): 330 to 897 s each on 16 vCPUs (AMD EPYC).", "PBEsol single point, with a search for lower electronic states, in the DFT code (128 atoms): 25 s on one H200.", "RPBE single point, with a search for lower electronic states, in the DFT code, 2 runs (128 atoms): 710 to 736 s each on 16 vCPUs (AMD EPYC, Intel Xeon).", "RPBE single point, with a search for lower electronic states, in the DFT code (128 atoms): 21 s on one H200.", "r²SCAN relaxation, 4 runs (128 to 129 atoms): 321 to 446 s each on 16 vCPUs (AMD EPYC, Intel Xeon, Intel Xeon 6975P-C).", "r²SCAN relaxation (128 atoms): 19 s on one H100.", "r²SCAN single point, with a search for lower electronic states, in the DFT code, 2 runs (128 atoms): 188 to 203 s each on one H100.", "PBEsol single point, with a search for lower electronic states, in the DFT code, 2 runs (128 atoms): 30 to 31 s each on one H100.", "RPBE single point, with a search for lower electronic states, in the DFT code, 2 runs (128 atoms): 36 to 46 s each on one H100."]}